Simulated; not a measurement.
{"material": "P-3m1 La₂O₂S(01-11) on Pmc2₁ AlInN₂(100) [wurtzite (11-20)]", "family": "junctions of semiconductors and insulators", "design": {"substrate": "AlInN2", "film": "La2O2S", "fit": 1}, "method": "One abrupt interface between two stoichiometric slabs in vacuum, at 0 K, with the film strained to the substrate. Indices are on the axes of each space group's standard setting. Each crystal was relaxed beforehand in r²SCAN+rVV10 in VASP. The learned potential PET-MAD ranked its faces and endings, and with D3 chose the arrangement, and but for magnetic metals and some other magnets set the film's thinning and inner displacements and each slab's far face, which DFT holds as they are. r²SCAN+rVV10 in our DFT code (PAW, 480 eV, dipole correction) relaxed up to 6 Å on each side of the interface, and the same atoms of each slab alone, for up to three pairs of endings. The values are those of the pair with the highest work of separation less the cost of its two cuts, which is the potential's less what the bare slabs gain in DFT. Band edges are those of the unstrained bulk crystals in HSE06, plus any spin–orbit shift from r²SCAN in VASP, lined up by the atoms' potentials in each slab's middle, and followed to the interface along any field there.", "check_against_measurements": {"summary": "The valence offsets were compared with published measurements on 103 pairs, whatever face was measured, and the conduction offsets on 40, many of them derived from measured gaps. They were 0.91 and 0.93 eV off (root mean square). Half of the valence offsets were within 0.38 eV, but 19 missed by over 1 eV, and the worst by 3.9 eV. Sorted afterwards, those with a face that is said to be made neutral by a partly filled plane, or with a warning of a field, did no better than predicting no change, and those with a gap of over 6 eV were about 1.2 eV off. The work and the dipole are unchecked. About a fifth of the library was added after this comparison: most of its magnets, ordered alloys and semimetals, every crystal of over 24 atoms, and those with Pr, Nd or a noble gas.", "properties": {"valence offset": {"bar": "missed, with a mean error in a change of 0.92 eV, against a bar of 0.35 and 1.76 for predicting no change", "least_change_taken_as_resolved": "0.95 eV"}, "conduction offset": {"bar": "missed, with a mean error in a change of 0.70 eV, against a bar of 0.35 and 1.42 for predicting no change", "least_change_taken_as_resolved": "0.95 eV"}}}, "warnings": ["Under this face, AlInN₂'s ordered cell has planes with unlike shares of In and Al, where a random alloy's are alike. So its bare levels and the values belong to this ordering and ending, and needn't be the alloy's.", "AlInN₂ is a small ordered cell, which stands for a crystal whose mixed atoms are usually disordered. Its gap and band edges may differ from a random one's by a few tenths of an eV.", "Nothing tests how far the two crystals would react in time, or whether this interface could be grown. Other faces, endings or oxygen contents can give very different values."], "substrate": {"formula": "AlInN2", "space_group": "Pmc2_1", "lattice_lengths_A": [3.288, 5.762, 5.368], "face": "(100)", "cells_in_the_ending": 1, "outer_planes_before_relaxing": "Al₂N₂, In₂N₂ at 1.6 Å", "on_the_relaxed_bare_face": "each element's outermost atom lies at a depth of 0.0 Å for N, 0.3 Å for Al and 1.6 Å for In", "hse06_gap_eV": 2.51, "r2scan_rvv10_gap_without_spin_orbit_coupling_eV": 1.75, "spin_orbit_coupling_included": true, "bare_ionisation_energy_eV": 6.79, "bare_electron_affinity_eV": 4.27}, "film": {"formula": "La2O2S", "space_group": "P-3m1", "lattice_lengths_A": [4.042, 4.042, 6.931], "face": "(01-11)", "cells_in_the_ending": 1, "outer_planes_before_relaxing": "O, LaS at 0.8 Å, La at 1.1 Å, O at 1.8 Å", "on_the_relaxed_bare_face": "each element's outermost atom lies at a depth of 0.0 Å for O, 0.6 Å for La and 0.6 Å for S", "note": "The lattice lengths are the unstrained crystal's, and the bare levels the strained film's.", "hse06_gap_eV": 4.08, "r2scan_rvv10_gap_without_spin_orbit_coupling_eV": 3.34, "spin_orbit_coupling_included": true, "bare_ionisation_energy_eV": 5.67, "bare_electron_affinity_eV": 1.59}, "fit": "3 cells of La₂O₂S(01-11) on 3 of AlInN₂(100), with [1-213] along [01-1], in 92.8 Å² and 234 atoms; the film is strained by +0.5% and −1.9% in the plane and +0.6% along its normal", "values": {"valence_offset_eV": -0.4, "conduction_offset_eV": 1.17, "work_of_separation_J_per_m2": 1.59, "shortest_distance_across_A": 1.81, "interface_dipole_eV": -1.52, "alignment": "straddling (type I), with the lower conduction edge in AlInN₂ and the higher valence edge in AlInN₂"}, "standard_errors": {}, "definitions": {"valence_offset_eV": "The film's valence edge less the substrate's.", "conduction_offset_eV": "The film's conduction edge less the substrate's.", "work_of_separation_J_per_m2": "The energy to part the interface into two relaxed slabs, with the film still strained.", "shortest_distance_across_A": "The shortest distance between an atom of the substrate and one of the film.", "interface_dipole_eV": "How far joining raises the film's levels against the substrate's, from where a common vacuum level puts them."}, "search": ["the learned potential PET-MAD, with D3's dispersion, relaxed 32 placings of 2 pairs of endings, and has a work of separation of 1.63 J/m² for this one", "AlInN₂ ends, before relaxing and in one cell of its face, in Al₂N₂, In₂N₂ at 1.6 Å", "La₂O₂S ends, before relaxing and in one cell of its face, in O, LaS at 0.8 Å, La at 1.1 Å, O at 1.8 Å", "AlInN₂'s indices are on its ordered cell's axes, and its (100) is the (11-20) face of its parent wurtzite"], "other_endings": ["in the same DFT with AlInN₂ ending in In₂N₂, Al₂N₂ at 1.6 Å, which ranks 0.26 J/m² behind: valence offset −0.65 eV, conduction offset +0.91 eV, dipole −0.70 eV and work of separation 1.33 J/m², with a bare ionisation energy of 5.72 eV for AlInN₂ and O–In nearest across (its joined cell's furthest atom, of O, moved 0.63 Å)"], "bonding": "shortest distance across 1.81 Å (O–Al, the film's atom first); contacts within 1.17 times their covalent radii and 0.7 Å of both atoms' shortest: O–Al 3.2 per nm² at 1.81–1.84 Å, S–Al 2.2 per nm² at 2.44–2.55 Å, La–N 6.5 per nm² at 2.46–2.73 Å, La–Al 1.1 per nm² at 3.26 Å", "structure": {"cell_A": [[5.368, 5.762, 0.0], [-10.736, 5.762, 0.0], [0.0, 0.0, 50.4]], "symbols": "In In N N Al Al N N In In N N Al Al N N In In N N Al Al N N In In N N Al Al N N In In N N Al Al N N In In N N Al Al N N In In N N Al Al N N In In N N Al Al N N In In N N Al Al N N In In N N Al Al N N In In N N Al Al N N In In N N Al Al N N In In N N Al Al N N In In N N Al Al N N In In N N Al Al N N In In N N Al Al N N In In N N Al Al N N In In N N Al Al N N O La S La O O La S La O O La S La O O La S La O O La S La O O La S La O O La S La O O La S La O O La S La O O La S La O O La S La O O La S La O O La S La O O La S La O O La S La O O La S La O O La S La O O La S La O", "substrate_atoms": 144, "positions_from_the_learned_potential_A": [[-5.3, 10.61, 6.85], [-2.61, 6.68, 6.85], [-8.61, 4.69, 6.81], [-0.56, 6.83, 6.81], [-2.69, 9.58, 8.37], [-5.38, 7.71, 8.37], [-6.18, 3.65, 8.36], [-3.5, 7.87, 8.36], [-5.38, 10.52, 10.04], [-2.69, 6.77, 10.04], [-8.56, 4.67, 10.04], [-0.51, 6.86, 10.04], [-2.67, 9.57, 11.67], [-5.36, 7.72, 11.67], [-6.16, 3.65, 11.67], [-3.48, 7.87, 11.67], [-5.36, 10.51, 13.32], [-2.68, 6.78, 13.32], [-8.55, 4.67, 13.32], [-0.5, 6.86, 13.32], [-2.67, 9.57, 14.96], [-5.36, 7.72, 14.96], [-6.16, 3.65, 14.96], [-3.48, 7.87, 14.96], [-5.36, 10.51, 16.6], [-2.68, 6.78, 16.6], [-8.55, 4.67, 16.6], [-0.5, 6.86, 16.6], [-2.67, 9.57, 18.25], [-5.36, 7.72, 18.25], [-6.16, 3.65, 18.25], [-3.48, 7.87, 18.25], [-5.36, 10.51, 19.89], [-2.68, 6.78, 19.89], [-8.55, 4.67, 19.89], [-0.5, 6.86, 19.89], [-2.67, 9.56, 21.54], [-5.37, 7.71, 21.47], [-6.17, 3.66, 21.53], [-3.49, 7.85, 21.57], [-5.34, 10.62, 23.16], [-2.65, 6.65, 23.17], [-8.57, 4.65, 23.23], [-0.5, 6.82, 23.09], [-2.79, 9.26, 24.72], [-5.28, 7.83, 24.27], [-6.31, 3.49, 24.81], [-3.6, 7.54, 24.82], [0.07, 4.85, 6.85], [-7.98, 6.68, 6.85], [2.13, 4.69, 6.81], [-5.93, 6.83, 6.81], [2.67, 3.81, 8.37], [-0.01, 1.95, 8.37], [-6.18, 9.42, 8.36], [1.87, 2.11, 8.36], [-0.01, 4.75, 10.04], [-8.06, 6.77, 10.04], [2.18, 4.67, 10.04], [-5.88, 6.86, 10.04], [2.7, 3.81, 11.67], [0.01, 1.96, 11.67], [-6.16, 9.41, 11.67], [1.89, 2.11, 11.67], [0.0, 4.75, 13.32], [-8.05, 6.78, 13.32], [2.19, 4.67, 13.32], [-5.87, 6.86, 13.32], [2.7, 3.81, 14.96], [0.01, 1.96, 14.96], [-6.16, 9.41, 14.96], [1.89, 2.11, 14.96], [0.0, 4.75, 16.6], [-8.05, 6.78, 16.6], [2.19, 4.67, 16.6], [-5.87, 6.86, 16.6], [2.7, 3.81, 18.25], [0.01, 1.96, 18.25], [-6.16, 9.41, 18.25], [1.89, 2.11, 18.25], [0.0, 4.75, 19.89], [-8.05, 6.78, 19.89], [2.19, 4.67, 19.89], [-5.87, 6.86, 19.89], [2.72, 3.8, 21.51], [0.04, 2.0, 21.54], [-6.13, 9.44, 21.55], [1.92, 2.09, 21.58], [0.07, 4.79, 23.21], [-8.16, 6.82, 23.38], [2.26, 4.74, 23.09], [-6.01, 6.77, 23.02], [2.91, 3.93, 24.65], [0.06, 2.34, 24.82], [-5.99, 9.39, 24.79], [1.9, 2.4, 24.96], [-5.3, 4.85, 6.85], [2.76, 6.68, 6.85], [-3.24, 4.69, 6.81], [-0.56, 1.07, 6.81], [-2.69, 3.81, 8.37], [-0.01, 7.71, 8.37], [-0.81, 3.65, 8.36], [-3.5, 2.11, 8.36], [-5.38, 4.75, 10.04], [2.67, 6.77, 10.04], [-3.19, 4.67, 10.04], [-0.51, 1.1, 10.04], [-2.67, 3.81, 11.67], [0.01, 7.72, 11.67], [-0.8, 3.65, 11.67], [-3.48, 2.11, 11.67], [-5.36, 4.75, 13.32], [2.69, 6.78, 13.32], [-3.18, 4.67, 13.32], [-0.5, 1.09, 13.32], [-2.67, 3.81, 14.96], [0.01, 7.72, 14.96], [-0.8, 3.65, 14.96], [-3.48, 2.11, 14.96], [-5.36, 4.75, 16.6], [2.69, 6.78, 16.6], [-3.18, 4.67, 16.6], [-0.5, 1.09, 16.6], [-2.67, 3.81, 18.25], [0.01, 7.72, 18.25], [-0.8, 3.65, 18.25], [-3.48, 2.11, 18.25], [-5.36, 4.75, 19.89], [2.69, 6.78, 19.89], [-3.18, 4.67, 19.89], [-0.5, 1.09, 19.89], [-2.68, 3.8, 21.51], [0.02, 7.73, 21.5], [-0.78, 3.68, 21.57], [-3.46, 2.1, 21.52], [-5.49, 4.7, 23.28], [2.76, 6.81, 23.17], [-3.3, 4.63, 23.13], [-0.43, 1.21, 23.3], [-2.72, 3.74, 24.66], [0.07, 7.71, 24.65], [-0.89, 3.93, 24.92], [-3.45, 2.08, 24.77], [-2.2, 7.17, 43.59], [-0.91, 5.27, 43.05], [-3.79, 4.19, 43.02], [-1.23, 8.99, 42.62], [0.08, 7.12, 41.87], [-1.15, 4.8, 40.7], [-3.45, 4.82, 39.96], [-6.28, 3.83, 39.75], [-0.16, 6.67, 39.57], [-2.45, 6.69, 38.86], [-3.66, 4.38, 37.56], [-5.96, 4.4, 36.8], [0.15, 7.25, 36.64], [-2.68, 6.27, 36.47], [-1.39, 4.36, 35.71], [-6.18, 3.98, 34.42], [0.47, 7.84, 33.66], [-2.36, 6.85, 33.5], [-1.61, 3.94, 33.33], [-3.91, 3.95, 32.57], [0.27, 7.43, 31.33], [-2.03, 7.47, 30.57], [-1.31, 4.53, 30.36], [-4.07, 3.56, 30.25], [-6.33, 3.63, 29.63], [-2.22, 7.15, 28.22], [-0.97, 5.07, 27.31], [-0.39, 2.0, 27.19], [-1.11, 9.1, 27.25], [-0.15, 6.97, 26.29], [-5.78, 9.09, 43.59], [-4.49, 7.19, 43.05], [-7.37, 6.11, 43.02], [-4.81, 10.91, 42.62], [-3.5, 9.04, 41.87], [-4.73, 6.72, 40.7], [-7.03, 6.74, 39.96], [-9.86, 5.75, 39.75], [-3.74, 8.59, 39.57], [-6.03, 8.61, 38.86], [-7.24, 6.3, 37.56], [-9.54, 6.32, 36.8], [-3.42, 9.18, 36.64], [-6.26, 8.19, 36.47], [-4.97, 6.28, 35.71], [-9.76, 5.9, 34.42], [-3.11, 9.76, 33.66], [-5.94, 8.77, 33.5], [-5.19, 5.86, 33.33], [-7.49, 5.87, 32.57], [-3.34, 9.37, 31.29], [-5.6, 9.39, 30.5], [-4.83, 6.49, 30.35], [-7.71, 5.51, 30.18], [-10.01, 5.49, 29.42], [-5.91, 9.03, 28.13], [-4.34, 7.22, 27.31], [-3.68, 4.32, 26.92], [-5.12, 10.75, 26.91], [-3.32, 9.47, 26.48], [1.38, 5.25, 43.59], [2.66, 3.34, 43.05], [-0.21, 2.27, 43.02], [2.35, 7.06, 42.62], [3.66, 5.2, 41.87], [2.42, 2.88, 40.7], [0.13, 2.9, 39.96], [-2.7, 1.9, 39.75], [3.42, 4.75, 39.57], [1.12, 4.77, 38.86], [-0.08, 2.46, 37.56], [-2.38, 2.48, 36.8], [3.73, 5.33, 36.64], [0.9, 4.35, 36.47], [2.19, 2.44, 35.71], [-2.6, 2.06, 34.42], [4.05, 5.91, 33.66], [1.22, 4.93, 33.5], [-8.77, 7.78, 33.33], [-0.33, 2.03, 32.57], [3.83, 5.51, 31.3], [1.51, 5.52, 30.54], [2.26, 2.61, 30.4], [-0.57, 1.59, 30.2], [-2.87, 1.64, 29.47], [1.17, 5.04, 28.26], [2.46, 2.97, 27.47], [-7.09, 6.18, 27.31], [2.15, 6.91, 27.05], [2.94, 4.91, 26.17]], "relaxed_positions_A": [[-5.3, 10.61, 6.85], [-2.61, 6.68, 6.85], [-8.61, 4.69, 6.81], [-0.56, 6.83, 6.81], [-2.69, 9.58, 8.37], [-5.38, 7.71, 8.37], [-6.18, 3.65, 8.36], [-3.5, 7.87, 8.36], [-5.38, 10.52, 10.04], [-2.69, 6.77, 10.04], [-8.56, 4.67, 10.04], [-0.51, 6.86, 10.04], [-2.67, 9.57, 11.67], [-5.36, 7.72, 11.67], [-6.16, 3.65, 11.67], [-3.48, 7.87, 11.67], [-5.36, 10.51, 13.32], [-2.68, 6.78, 13.32], [-8.55, 4.67, 13.32], [-0.5, 6.86, 13.32], [-2.67, 9.57, 14.96], [-5.36, 7.72, 14.96], [-6.16, 3.65, 14.96], [-3.48, 7.87, 14.96], [-5.36, 10.51, 16.6], [-2.68, 6.78, 16.6], [-8.55, 4.67, 16.6], [-0.5, 6.86, 16.6], [-2.67, 9.57, 18.25], [-5.36, 7.72, 18.25], [-6.16, 3.65, 18.25], [-3.48, 7.87, 18.25], [-5.36, 10.51, 19.89], [-2.68, 6.78, 19.89], [-8.55, 4.67, 19.89], [-0.5, 6.86, 19.89], [-2.67, 9.56, 21.55], [-5.37, 7.71, 21.47], [-6.17, 3.65, 21.53], [-3.49, 7.85, 21.58], [-5.35, 10.62, 23.17], [-2.64, 6.64, 23.18], [-8.57, 4.65, 23.24], [-0.49, 6.82, 23.09], [-2.81, 9.24, 24.73], [-5.28, 7.81, 24.28], [-6.33, 3.47, 24.81], [-3.6, 7.51, 24.83], [0.07, 4.85, 6.85], [-7.98, 6.68, 6.85], [2.13, 4.69, 6.81], [-5.93, 6.83, 6.81], [2.67, 3.81, 8.37], [-0.01, 1.95, 8.37], [-6.18, 9.42, 8.36], [1.87, 2.11, 8.36], [-0.01, 4.75, 10.04], [-8.06, 6.77, 10.04], [2.18, 4.67, 10.04], [-5.88, 6.86, 10.04], [2.7, 3.81, 11.67], [0.01, 1.96, 11.67], [-6.16, 9.41, 11.67], [1.89, 2.11, 11.67], [0.0, 4.75, 13.32], [-8.05, 6.78, 13.32], [2.19, 4.67, 13.32], [-5.87, 6.86, 13.32], [2.7, 3.81, 14.96], [0.01, 1.96, 14.96], [-6.16, 9.41, 14.96], [1.89, 2.11, 14.96], [0.0, 4.75, 16.6], [-8.05, 6.78, 16.6], [2.19, 4.67, 16.6], [-5.87, 6.86, 16.6], [2.7, 3.81, 18.25], [0.01, 1.96, 18.25], [-6.16, 9.41, 18.25], [1.89, 2.11, 18.25], [0.0, 4.75, 19.89], [-8.05, 6.78, 19.89], [2.19, 4.67, 19.89], [-5.87, 6.86, 19.89], [2.72, 3.8, 21.51], [0.04, 2.0, 21.55], [-6.13, 9.43, 21.55], [1.91, 2.09, 21.58], [0.07, 4.79, 23.23], [-8.16, 6.83, 23.39], [2.27, 4.74, 23.1], [-6.02, 6.76, 23.02], [2.93, 3.94, 24.66], [0.06, 2.36, 24.83], [-5.98, 9.37, 24.8], [1.89, 2.41, 24.96], [-5.3, 4.85, 6.85], [2.76, 6.68, 6.85], [-3.24, 4.69, 6.81], [-0.56, 1.07, 6.81], [-2.69, 3.81, 8.37], [-0.01, 7.71, 8.37], [-0.81, 3.65, 8.36], [-3.5, 2.11, 8.36], [-5.38, 4.75, 10.04], [2.67, 6.77, 10.04], [-3.19, 4.67, 10.04], [-0.51, 1.1, 10.04], [-2.67, 3.81, 11.67], [0.01, 7.72, 11.67], [-0.8, 3.65, 11.67], [-3.48, 2.11, 11.67], [-5.36, 4.75, 13.32], [2.69, 6.78, 13.32], [-3.18, 4.67, 13.32], [-0.5, 1.09, 13.32], [-2.67, 3.81, 14.96], [0.01, 7.72, 14.96], [-0.8, 3.65, 14.96], [-3.48, 2.11, 14.96], [-5.36, 4.75, 16.6], [2.69, 6.78, 16.6], [-3.18, 4.67, 16.6], [-0.5, 1.09, 16.6], [-2.67, 3.81, 18.25], [0.01, 7.72, 18.25], [-0.8, 3.65, 18.25], [-3.48, 2.11, 18.25], [-5.36, 4.75, 19.89], [2.69, 6.78, 19.89], [-3.18, 4.67, 19.89], [-0.5, 1.09, 19.89], [-2.69, 3.8, 21.52], [0.02, 7.73, 21.5], [-0.79, 3.68, 21.58], [-3.46, 2.1, 21.52], [-5.49, 4.69, 23.29], [2.75, 6.82, 23.19], [-3.3, 4.62, 23.12], [-0.43, 1.22, 23.3], [-2.72, 3.75, 24.68], [0.06, 7.7, 24.66], [-0.9, 3.94, 24.93], [-3.46, 2.1, 24.78], [-2.19, 7.22, 43.64], [-0.9, 5.31, 43.1], [-3.78, 4.24, 43.07], [-1.22, 9.03, 42.67], [0.09, 7.17, 41.92], [-1.14, 4.85, 40.76], [-3.44, 4.87, 40.02], [-6.27, 3.87, 39.8], [-0.15, 6.72, 39.62], [-2.44, 6.74, 38.91], [-3.65, 4.43, 37.62], [-5.95, 4.45, 36.86], [0.17, 7.3, 36.69], [-2.66, 6.32, 36.53], [-1.38, 4.41, 35.77], [-6.17, 4.03, 34.48], [0.48, 7.88, 33.72], [-2.35, 6.9, 33.55], [-1.6, 3.99, 33.39], [-3.9, 4.0, 32.63], [0.27, 7.45, 31.37], [-2.04, 7.48, 30.6], [-1.31, 4.55, 30.38], [-4.08, 3.58, 30.29], [-6.34, 3.64, 29.63], [-2.25, 7.13, 28.24], [-0.98, 5.09, 27.35], [-0.39, 2.02, 27.21], [-1.13, 9.09, 27.26], [-0.14, 6.96, 26.3], [-5.76, 9.14, 43.64], [-4.48, 7.24, 43.1], [-7.35, 6.16, 43.07], [-4.8, 10.95, 42.67], [-3.49, 9.09, 41.92], [-4.72, 6.77, 40.76], [-7.02, 6.79, 40.02], [-9.84, 5.8, 39.8], [-3.73, 8.64, 39.62], [-6.02, 8.66, 38.91], [-7.23, 6.35, 37.62], [-9.52, 6.37, 36.86], [-3.41, 9.22, 36.69], [-6.24, 8.24, 36.53], [-4.96, 6.33, 35.77], [-9.75, 5.95, 34.48], [-3.09, 9.81, 33.72], [-5.93, 8.82, 33.55], [-5.18, 5.91, 33.39], [-7.48, 5.92, 32.63], [-3.34, 9.4, 31.33], [-5.61, 9.4, 30.55], [-4.84, 6.51, 30.37], [-7.7, 5.52, 30.23], [-10.01, 5.51, 29.43], [-5.92, 9.03, 28.16], [-4.38, 7.21, 27.36], [-3.71, 4.3, 26.96], [-5.09, 10.77, 26.97], [-3.34, 9.46, 26.48], [1.39, 5.3, 43.64], [2.68, 3.39, 43.1], [-0.2, 2.32, 43.07], [2.36, 7.11, 42.67], [3.67, 5.25, 41.92], [2.44, 2.93, 40.76], [0.14, 2.95, 40.02], [-2.69, 1.95, 39.8], [3.43, 4.8, 39.62], [1.14, 4.82, 38.91], [-0.07, 2.51, 37.62], [-2.37, 2.53, 36.86], [3.74, 5.38, 36.69], [0.91, 4.39, 36.53], [2.2, 2.49, 35.77], [-2.59, 2.11, 34.48], [4.06, 5.96, 33.72], [1.23, 4.98, 33.55], [-8.76, 7.83, 33.39], [-0.32, 2.08, 32.63], [3.83, 5.54, 31.33], [1.5, 5.54, 30.58], [2.26, 2.63, 30.42], [-0.57, 1.62, 30.24], [-2.88, 1.66, 29.47], [1.18, 5.04, 28.27], [2.47, 3.0, 27.49], [-7.12, 6.17, 27.3], [2.17, 6.91, 27.06], [2.98, 4.94, 26.16]], "largest_force_eV_per_A": 0.013}, "run_times": ["structure search with the learned potential PET-MAD and D3 (234 atoms): 889 s on 16 vCPUs (AMD EPYC).", "r²SCAN+rVV10 potentials and edges of a bulk crystal in our DFT code, 2 runs (5 to 8 atoms): 5 s each on 16 vCPUs (AMD EPYC).", "HSE06 band edges of a bulk crystal in our DFT code, 2 runs (5 to 8 atoms): 8 to 9 s each on 16 vCPUs (AMD EPYC).", "r²SCAN+rVV10 relaxation of a slab in our DFT code, 5 runs (90 to 234 atoms): 52 to 661 s each on 16 vCPUs (AMD EPYC).", "r²SCAN+rVV10 single point of a slab in our DFT code, 5 runs (90 to 234 atoms): 42 to 306 s each on 16 vCPUs (AMD EPYC)."]}